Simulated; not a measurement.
{"material": "amorphous Si₅₅Al₄₅ oxynitride with 10% N", "family": "silicate, aluminate and oxynitride glasses", "design": {"Al": 45, "Mg": 0, "Sr": 0, "La": 0, "Y": 0, "Sc": 0, "Ta": 0, "Ti": 0, "nitrogen": 10}, "nominal_atomic_percent": {"Si": 20.44, "Al": 16.73, "O": 56.55, "N": 6.28}, "method": "One small cell of this glass, which a learned potential quenched from the melt. r²SCAN in the DFT code relaxed the atoms without spin, in a cell whose volume the potential had set, and HSE06 was run on the result. A gap lies between a cell's highest filled and lowest empty levels at Γ, so tail and defect states count. The formation energy is from the elements' crystals and O₂ and N₂ molecules, with no correction. The quench is many orders of magnitude faster than any real melt's, and the glass has no hydrogen or pores, so a deposited film may be denser or lighter. This composition may crystallise, unmix or lose nitrogen when it is really melted.", "check_against_measurements": "None of these values has been checked against measurements.", "atoms_in_the_cell": {"Al": 13, "N": 5, "O": 44, "Si": 16}, "shows_crystalline_order": false, "formation_energy_ev_per_atom": -2.778, "r2scan_gap_ev": 4.519, "hse06_gap_ev": 5.496, "relaxation": {"converged": true, "steps": 7, "energy_change_ev": -0.084, "largest_force_left_ev_per_angstrom": 0.01}, "structure_from_the_learned_potential": {"cubic_cell_side_angstrom": 10.063, "positions_angstrom": {"Al": [[4.041, 2.963, 8.369], [5.714, 0.569, 1.617], [0.251, 4.91, 0.366], [2.37, 6.722, 0.58], [8.963, 3.711, 4.643], [1.58, 8.752, 4.668], [6.656, 9.346, 5.956], [9.583, 5.379, 7.202], [0.709, 9.746, 0.595], [2.851, 0.751, 2.32], [9.984, 6.455, 2.799], [3.116, 9.705, 9.654], [1.349, 5.564, 4.876]], "N": [[1.728, 0.8, 9.637], [7.157, 2.655, 8.72], [3.9, 4.52, 7.422], [7.404, 7.358, 9.749], [1.222, 5.32, 6.666]], "O": [[9.024, 7.92, 2.671], [2.172, 3.153, 8.37], [8.752, 3.834, 6.531], [4.757, 3.035, 4.624], [6.52, 6.553, 2.12], [4.838, 1.479, 7.959], [2.506, 4.54, 4.144], [5.272, 0.246, 3.277], [0.384, 9.963, 4.657], [2.312, 8.725, 6.214], [4.163, 6.967, 6.659], [6.249, 5.781, 7.949], [7.073, 0.774, 6.722], [8.572, 0.487, 2.949], [9.812, 2.097, 8.306], [4.035, 0.191, 1.038], [1.164, 5.967, 1.578], [5.79, 5.338, 5.481], [6.448, 2.079, 1.263], [6.612, 8.254, 7.25], [1.868, 5.628, 9.266], [4.644, 7.557, 3.566], [3.169, 2.409, 2.63], [9.943, 2.426, 4.038], [9.159, 9.448, 0.133], [1.017, 0.56, 2.211], [1.988, 8.445, 0.398], [1.238, 7.152, 4.057], [2.925, 9.528, 3.649], [7.348, 3.749, 4.034], [8.929, 5.65, 1.346], [0.672, 3.227, 0.468], [3.911, 8.986, 8.321], [8.677, 6.791, 7.307], [4.879, 4.813, 3.052], [4.789, 9.248, 5.634], [3.97, 6.528, 1.196], [6.662, 0.021, 9.34], [7.18, 8.828, 4.398], [6.828, 4.659, 0.399], [9.267, 4.6, 8.826], [4.698, 3.31, 9.913], [9.781, 5.202, 4.146], [6.955, 9.236, 1.622]], "Si": [[7.629, 9.017, 0.077], [4.951, 6.422, 2.437], [10.02, 0.925, 3.518], [5.888, 4.19, 4.384], [1.069, 2.269, 9.292], [4.496, 9.119, 3.987], [7.428, 6.063, 0.856], [5.021, 5.632, 6.898], [7.273, 7.052, 8.04], [7.964, 9.051, 3.029], [3.608, 3.591, 3.577], [8.644, 3.189, 8.111], [2.291, 4.824, 7.843], [6.428, 1.179, 8.141], [3.755, 8.499, 6.82], [6.271, 3.189, 0.111]]}}, "structure_relaxed_by_dft": {"cubic_cell_side_angstrom": 10.063, "positions_angstrom": {"Al": [[4.034, 2.951, 8.376], [5.722, 0.587, 1.63], [0.256, 4.903, 0.374], [2.371, 6.709, 0.583], [8.955, 3.692, 4.648], [1.576, 8.763, 4.659], [6.664, 9.346, 5.943], [9.578, 5.385, 7.208], [0.709, 9.743, 0.58], [2.811, 0.784, 2.263], [9.977, 6.454, 2.813], [3.131, 9.704, 9.639], [1.349, 5.572, 4.892]], "N": [[1.759, 0.819, 9.678], [7.135, 2.668, 8.704], [3.902, 4.511, 7.425], [7.433, 7.359, 9.737], [1.219, 5.325, 6.677]], "O": [[9.056, 7.944, 2.656], [2.176, 3.145, 8.375], [8.763, 3.832, 6.539], [4.751, 3.024, 4.603], [6.533, 6.557, 2.124], [4.828, 1.449, 8.004], [2.517, 4.554, 4.153], [5.31, 0.272, 3.3], [0.347, 9.94, 4.661], [2.319, 8.698, 6.198], [4.174, 6.943, 6.597], [6.234, 5.797, 7.963], [7.06, 0.788, 6.701], [8.548, 0.503, 2.96], [9.812, 2.096, 8.328], [4.052, 0.196, 1.034], [1.161, 5.965, 1.59], [5.834, 5.271, 5.522], [6.44, 2.1, 1.265], [6.597, 8.277, 7.266], [1.858, 5.608, 9.28], [4.638, 7.591, 3.537], [3.151, 2.436, 2.612], [9.962, 2.422, 4.048], [9.16, 9.459, 0.12], [0.989, 0.553, 2.214], [1.996, 8.443, 0.404], [1.231, 7.151, 4.059], [2.924, 9.567, 3.634], [7.342, 3.717, 4.008], [8.923, 5.636, 1.366], [0.674, 3.226, 0.483], [3.896, 8.919, 8.32], [8.654, 6.789, 7.27], [4.884, 4.832, 3.083], [4.79, 9.257, 5.624], [3.977, 6.513, 1.196], [6.685, 0.025, 9.325], [7.221, 8.788, 4.408], [6.817, 4.673, 0.393], [9.268, 4.606, 8.83], [4.677, 3.332, 9.916], [9.774, 5.199, 4.172], [6.956, 9.238, 1.618]], "Si": [[7.633, 9.024, 0.071], [4.955, 6.434, 2.436], [10.001, 0.919, 3.528], [5.892, 4.162, 4.385], [1.069, 2.272, 9.306], [4.491, 9.155, 3.975], [7.434, 6.068, 0.849], [5.028, 5.617, 6.902], [7.262, 7.055, 8.026], [7.975, 9.053, 3.027], [3.604, 3.595, 3.579], [8.645, 3.191, 8.122], [2.289, 4.815, 7.847], [6.428, 1.179, 8.126], [3.762, 8.475, 6.801], [6.255, 3.201, 0.099]]}}, "run_times": ["a learned potential's quench at 7 K/ps in LAMMPS, 4 melts to a run, 4 runs (398 to 401 atoms): 4,199 to 4,245 s each on 4 vCPUs (AMD EPYC).", "a learned potential's quench of 6 small cells in LAMMPS (78 atoms): 234 s on 4 vCPUs (AMD EPYC).", "r²SCAN relaxation, 6 runs (78 atoms): 16 to 73 s each on 16 vCPUs (AMD EPYC, Intel Xeon).", "r²SCAN single point, 6 runs (78 atoms): 5 to 16 s each on 16 vCPUs (AMD EPYC, Intel Xeon).", "HSE06 single point, 6 runs (78 atoms): 16 to 36 s each on 16 vCPUs (Intel Xeon)."]}